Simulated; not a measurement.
{"formula": "MnAs4S7", "space_group": "C2/m", "property": "effective masses", "method": {"name": "r²SCAN+rVV10 without spin–orbit coupling or phonons, as the bare bands' conductivity masses, averaged over each edge's carriers at 300 K", "program": "The DFT code and BoltzTraP2 26.3.1", "known_error": "We have no test on magnets, whose masses depend strongly on the functional."}, "notes": ["The layers lie in the ab plane.", "A carrier's mass is the harmonic mean over directions.", "The distance to the next band is the least at one k-point, among the states within 0.1 eV of the edge.", "The moments are held in their order, which a real crystal may have lost at 300 K. Another order, even of nearly the same energy, can halve or double a heavy mass.", "The remaining notes are on the crystal's structure and ground state.", "Without a U, the gap in r²SCAN+rVV10 of a compound with moments on an open d shell can be several times too narrow.", "r²SCAN+rVV10 can choose the wrong magnetic order, or give one to a crystal that really has none."], "caution": "Some of these results are doubtful; see the notes after them.", "values": {"electron_mass_mₑ": 0.27, "electron_masses_by_direction_mₑ": {"along b": 0.13, "along a": 0.31, "normal to the ab plane": 11}, "electron_mass_within_layers_mₑ": 0.18, "electron_density_of_states_mass_mₑ": 0.75, "effective_density_of_conduction_states_at_300_K_per_cm3": 1.6e+19, "distance_to_the_next_conduction_band_of_its_spin_eV": 0.02, "hole_mass_mₑ": 1.6, "hole_masses_by_direction_mₑ": {"along b": 1.4, "at 14° from [10−1]": 1.5, "at 11° from [101]": 1.9}, "hole_mass_within_layers_mₑ": 1.6, "hole_density_of_states_mass_mₑ": 2.7, "effective_density_of_valence_states_at_300_K_per_cm3": 1.1e+20, "distance_to_the_next_valence_band_of_its_spin_eV": 0.06}, "structure": {"cell": {"a": 12.317, "b": 3.622, "c": 11.679, "beta": 106.3}, "sites": [["Mn", "2a", 0, 0, 0], ["As", "4i", 0.1268, 0, 0.4483], ["As", "4i", 0.337, 0, 0.1481], ["S", "2d", 0, 0.5, 0.5], ["S", "4i", 0.0285, 0, 0.7968], ["S", "4i", 0.2638, 0, 0.6305], ["S", "4i", 0.348, 0, 0.9562]], "relaxed_in": "r²SCAN+rVV10", "starting_structure": "a guess, made by putting other elements into another crystal's structure, and relaxing or resizing it with learned potentials"}, "ground_state": {"method": "r²SCAN+rVV10", "program": "dft", "energy_above_hull_meV_per_atom": 66, "magnetic_order": "antiferromagnetic"}, "notes_on_the_results": {"notes": ["HSE06 puts a band edge in another valley, so the masses may differ from these.", "The gap of these bands, 0.66 eV, is well under HSE06's, 1.11, so a light band's mass is probably too light.", "The magnetic cell is twice as large as the crystal's primitive cell. That folds the bands, so the next band can be the same one, brought from another wavevector."]}, "run_times": {"this_property": ["r²SCAN+rVV10 single point with band energies, 7 runs (24 atoms, 96 k-points, spin-polarised): from 22 s (bands at 1 k-point) to 2.7 min (bands at 320 k-points) on 16 vCPUs (AMD EPYC), summing to 11 min.", "BoltzTraP2, band interpolation and Boltzmann transport (24 atoms, 16 bands, 643 irreducible k-points): 32 s on 4 vCPUs (AMD EPYC).", "Together these used 2.9 vCPU-hours."]}}